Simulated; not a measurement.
{"series": "Reactions of PtHF5 in the gas: exchange at Pt–F", "what_changes": "the other molecule", "about": "These values are gathered from the members' own records, and the series may have further members that aren't given here. A pair of members is compared in the methods that have both. The methods disagree on it if two put it in opposite orders, each by more than any stated margin, and it's otherwise too close to tell if one is within that margin. Signs are counted likewise. A percentage is null where the mean size is within the margin. Agreement between methods doesn't show that they're right.", "quantities": [{"quantity": "the reaction's enthalpy at 298 K, in kJ/mol", "methods_and_checks": ["Single points in def2-TZVPD in PySCF, on ωB97X-D3(BJ) structures (or in a few cases ωB97X-V's) that the learned potential OrbMol-v2 proposed, with harmonic thermal terms. Each is one reaction of free molecules in the gas, which was listed by rule, and the pair may react faster in another way. Against measurements on small molecules, ωB97M-V missed three of our five marks. Its reaction enthalpies are off by 7 kJ/mol on average (8%) in 27 cases with no transition metal, which passed, and by 20 (24%) in 14 with one, which missed. Its 16 rates of abstraction are off threefold on average, which passed. Its 12 other rates are off twentyfold, and their changes between like cases by 106%, which missed. The worst are its only two of transition metals: Ti(NMe2)4 with NH3 is ten million times too slow, for no known reason, and Fe(CO)4 with H2, which changes spin, 20,000 times too fast. Its 20 activation energies are off by 7 kJ/mol (42%), which missed. In that order CCSD(T), which lacks that Ti case, is off by 6%, 16%, elevenfold, eightfold and 21%. Four more cases have no calculated rate. Nearly all the rates are of silanes and germanes, and none is of Mo, W, Ru, Rh or Ir, nor of an exchange between centres, a silylation, an addition to an oxo or a transfer of O."], "members": [{"member": "PtHF5 + AlH3 → PtH2F4 + AlH2F (PtHF5 as a triplet)", "note": "Its own record has doubts.", "ωB97M-V": -679.0, "PW6B95-D3(BJ)": -639.8, "PBE0-D3(BJ)": -619.9, "r²SCAN-D4": -539.6}, {"member": "PtHF5 + BH3 → PtH2F4 + BH2F (PtHF5 as a triplet)", "note": "Its own record has doubts.", "ωB97M-V": -640.9, "PW6B95-D3(BJ)": -605.2, "PBE0-D3(BJ)": -586.2, "r²SCAN-D4": -500.7}, {"member": "PtHF5 + H2 → PtH2F4 + HF (PtHF5 as a triplet)", "note": "Its own record has doubts.", "ωB97M-V": -502.4, "PW6B95-D3(BJ)": -461.8, "PBE0-D3(BJ)": -450.8, "r²SCAN-D4": -354.6}, {"member": "PtHF5 + SiH4 → PtH2F4 + SiH3F (PtHF5 as a triplet)", "note": "Its own record has doubts.", "ωB97M-V": -615.1, "PW6B95-D3(BJ)": -574.8, "PBE0-D3(BJ)": -554.5, "r²SCAN-D4": -472.4}], "agreement": {"margin": 4.0, "all methods": {"on_each_member's_sign": {"agree": 4, "disagree": 0}, "on_each_pair's_order": {"agree": 6, "disagree": 0}}, "PW6B95-D3(BJ) against ωB97M-V": {"on_each_member's_sign": {"agree": 4, "disagree": 0}, "on_each_pair's_order": {"agree": 6, "disagree": 0}, "mean_difference": 39.0, "mean_absolute_difference_as_percent_of_the_mean_size": 6.4, "mean_absolute_difference_in_changes_between_members_as_percent_of_their_mean_size": 2.8}, "PBE0-D3(BJ) against ωB97M-V": {"on_each_member's_sign": {"agree": 4, "disagree": 0}, "on_each_pair's_order": {"agree": 6, "disagree": 0}, "mean_difference": 56.5, "mean_absolute_difference_as_percent_of_the_mean_size": 9.3, "mean_absolute_difference_in_changes_between_members_as_percent_of_their_mean_size": 5.7}, "r²SCAN-D4 against ωB97M-V": {"on_each_member's_sign": {"agree": 4, "disagree": 0}, "on_each_pair's_order": {"agree": 6, "disagree": 0}, "mean_difference": 143.0, "mean_absolute_difference_as_percent_of_the_mean_size": 23.4, "mean_absolute_difference_in_changes_between_members_as_percent_of_their_mean_size": 5.0}}}]}